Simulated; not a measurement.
{"formula": "Ti6Al2N", "space_group": "P-3m1", "property": "magnetic ground state among collinear orders", "method": {"name": "r²SCAN", "program": "dft", "known_error": "On metals with no moment on V to Ni or in an f shell in our tests, it told rightly whether a magnet has a net moment or is an antiferromagnet in 4 of 7, gave moments to 7 of 18 that have no magnetic order, and made weak magnets' moments several times too large."}, "notes": ["The moments are spins alone, and a site's is that within a sphere whose radius is about 0.4 of its atom's shortest bond."], "caution": "Some of these results are doubtful; see the notes after them.", "structure": {"cell": {"a": 5.778, "c": 4.708}, "sites": [["Ti", "6i", 0.1681, 0.8319, 0.256], ["Al", "2d", "1/3", "2/3", 0.7552], ["N", "1a", 0, 0, 0]], "relaxed_in": "r²SCAN", "starting_structure": "a guess, made by putting other elements into another crystal's structure, and relaxing or resizing it with learned potentials"}, "values": {"magnetic_order": "antiferromagnetic", "kind_of_order_is_decided_in_this_method": false, "net_moment_μB_per_formula_unit": 0.0, "site_moments_μB": {"Ti": [0.18, -0.18]}, "list_of_orders": [{"order": "the ground state's order (spins opposed in none of the Ti–Ti pairs at 2.91 Å, all at 2.94 Å and all at 4.14 Å)", "energy_meV_per_magnetic_atom": -2.9}, {"order": "parallel spins (0.1 μB on Ti)", "energy_meV_per_magnetic_atom": 0}, {"order": "no moments", "energy_meV_per_magnetic_atom": 5.4}]}, "ground_state": {"method": "r²SCAN", "program": "dft", "energy_above_hull_meV_per_atom": 8}, "notes_on_the_results": {"notes": ["By their coarse meshes of k-points, the list's energies can be several meV off.", "The magnetic order is undecided, since the lowest states are too close to rank with confidence. One of them has a net moment of 1.4 μB per formula unit, and the values are for another. Spins are parallel out to 2.91 Å, and opposed in all of the Ti–Ti pairs at 2.94 Å and in none at 4.04 Å. The spins form (001) layers 2.4 Å apart, two up and two down. The pairs that N bridges at over 140° are Ti–N–Ti at 4.14 Å (180°), all opposed. Only some starts reach its moments, and DFT often gives such a metal moments that the real one lacks, so this one's may not be real.", "This is the lowest state found from 11 collinear starts. The list's distances and energies, per Ti, are from rougher runs with fewer k-points, on the structure relaxed from parallel spins. With the two compared states relaxed and with the full k-points, this state lies 3.8 meV per Ti below parallel spins."]}}